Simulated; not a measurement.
{"formula": "FrCuPuTe3", "space_group": "Cmcm", "property": "band gap", "method": {"name": "HSE06, without phonons or spin–orbit coupling", "program": "dft", "known_error": "In our tests HSE06 gave no result for about one crystal in 500."}, "notes": ["The remaining notes are on the crystal's structure and ground state.", "Nearly all the compounds of Fr from which the hull is built are copies of like elements' compounds, so a missing competing phase is likelier than usual.", "A partly filled 5f shell has several states in r²SCAN, and a calculation can end in one that is up to 0.1 eV per atom above the lowest, with another gap and another ranking of the magnetic orders.", "r²SCAN+rVV10 can choose the wrong magnetic order, or give one to a crystal that really has none."], "caution": "The crystal's structure or ground state is in some doubt; see the notes after the results.", "structure": {"cell": {"a": 4.383, "b": 16.986, "c": 11.443}, "sites": [["Fr", "4c", 0, 0.2582, 0.25], ["Cu", "4c", 0, 0.5344, 0.25], ["Pu", "4a", 0, 0, 0], ["Te", "4c", 0, 0.9444, 0.25], ["Te", "8f", 0, 0.3812, 0.5604]], "relaxed_in": "r²SCAN+rVV10", "starting_structure": "a guess, made by putting other elements into another crystal's structure, with its cell estimated from like compounds, by learned potentials and a fit to DFT's volumes"}, "values": {"band_gap_eV": null}, "ground_state": {"method": "r²SCAN+rVV10", "program": "dft", "energy_above_hull_meV_per_atom": 0, "band_gap_eV": 0.22, "band_gap_with_spin_orbit_eV": 0.19, "magnetic_order": "antiferromagnetic"}, "notes_on_the_results": {"notes": ["HSE06 gave no result. The run of HSE06 didn't finish.", "The remaining notes are on the crystal's structure and ground state.", "The ground state's moments on plutonium are the spins alone, without the orbital moments that spin–orbit coupling brings. The real moments on plutonium, and their order, may be quite different, or they may vanish.", "The ground state's band edges weren't searched for again with spin–orbit coupling, so its gap with that may be too wide.", "In r²SCAN+rVV10, a gap as narrow as this crystal's is often half the real one, or less."]}, "run_times": {"this_property": ["HSE06 single point with band energies, unfinished (48 atoms, 4 k-points, bands at 3 k-points, spin-polarised): 10 h on 32 vCPUs (Intel Xeon).", "PBEsol+U single point, with its SCF unconverged (48 atoms, 2 k-points, spin-polarised): 48 min on 16 vCPUs (Intel Xeon).", "PBEsol+U single point, unfinished (48 atoms, 2 k-points, spin-polarised): 75 min on 16 vCPUs (Intel Xeon).", "HSE06 single point, with its SCF unconverged, 2 runs (48 atoms, 4 k-points, spin-polarised): 31 to 33 min each on 32 vCPUs (Intel Xeon).", "PBEsol+U single point (48 atoms, 2 k-points, spin-polarised): 33 s on 16 vCPUs (AMD EPYC).", "Together these used 387 vCPU-hours."]}}